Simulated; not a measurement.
{"subject": "Diffusion of the Si vacancy along the coincidence interface of B20 CoSi(001) with two sheets of graphene", "series": ["Vacancies, alone or with a guest, diffusing along the coincidence interface of B20 CoSi(001) with two sheets of graphene, in which the moving element changes", "Diffusion of the Si vacancy along interfaces of CoSi (B20), in which the liner or cap changes"], "method": "Plane-wave PAW r²SCAN+rVV10, at a cutoff of 510 eV, with no spin–orbit coupling, zero-point energy, tunnelling or entropy. The periodic cell has 156 sites and one defect, 8.7 Å from its images. Its size is fixed, as are the atoms at its second interface, 14.8 Å away through the CoSi and 6.5 Å on the other side. The sheets were kept from sliding as a whole. The perfect crystal's cell has 128 sites, and meshes that are about as dense. A learned potential proposed the defect's forms and the hops between them, some of several atoms at once, from 4.5 Å into the CoSi, where heights are negative, to 1.0 Å beyond the interface. An optimiser of ours then relaxed on r²SCAN+rVV10's forces the forms that might be lowest, and the forms and saddles of the lowest routes, aiming at 0.03 eV/Å, on 5 k-points and with a Gaussian smearing of 0.25 eV. Those runs had no spin. Hops in which atoms pass from site to site in a ring round the cell, or that take an antisite about half its width from the rest of the defect, were left out. Each relaxed hop was traced from end to end, in steps that move no atom by more than about 1 Å, so a short one may have no points but its ends and its top. No frequencies were calculated. Each energy is a single point on 34 k-points, with a search for lower electronic states, extrapolated from a smearing of 0.15 eV. There the program solves a few k-points and interpolates to the rest, and the search's trials take a coarser mesh. The other methods are such single points on r²SCAN+rVV10's deciding structures, on 34 k-points, scaled to their own volume of CoSi: rev-vdW-DF2 (390 eV, lengths × 1.0103) and RPBE+D4 (390 eV, lengths × 0.9977). Lengths, charges and moments are r²SCAN+rVV10's. A route is a chain of hops that carries the defect on without end, at least partly along the named direction, and its migration barrier is its highest point over that defect's lowest form. Either element could hop into the vacancy, making antisites near it (up to three in the search's starts), so the defect is any such group that lacks one Si atom, and it travels whole. Routes that need a second vacancy are left out. The clean interface has the crystal's composition, and a strongly bound defect may mean that a real one doesn't. Each migration barrier counts from the lowest state in its own cell, so where the interface binds the mover it can have a higher one than the crystal and still carry more.", "known_errors": "In random cases without a gap, a second search, twice as hard and on another potential, changed the easiest direction's value by 0.03 eV on average (2% of the mean value), and by over 0.1 eV in 4 of 32, and the other direction's by 0.02 eV on average (1% of the mean value), and by over 0.1 eV in 3 of 32. In tests, mostly of metals' grain boundaries, a new search in a cell of about twice the area changed the easiest direction's value by 0.15 eV on average (8% of the mean value), and by over 0.1 eV in 7 of 12, and the other direction's by 0.13 eV on average (6% of the mean value), and by over 0.1 eV in 3 of 11. One ordered boundary or interface at 0 K isn't a real one, which is more disordered and has many routes. ", "lab_check": "This sort missed its lab check, of activation energies along wires' interfaces. Differences between liners or caps were off by 0.39 eV, or 128% of their measured size. Real liners and caps are often amorphous, and ours are crystals.", "clean_interface": {"method": "r²SCAN+rVV10", "surface_cells_of_wire_and_partner": [4, 15], "angle_between_their_shortest_lattice_vectors_deg": 15.0, "wire_strain_percent": 0, "partner_principal_strains_percent": [0.8, -3.0], "wire_thickness_A": 14.8, "partner_thickness_A": 6.5, "wire_atoms_in_a_full_layer": 16, "wire_atoms_added_at_the_interface": 0, "wires_outer_layers": [{"atoms": 16, "spacing_from_the_partners_first_layer_A": 3.54}], "pairs_across_the_interface": {"Co-C": {"shortest_A": 3.15}, "Si-C": {"shortest_A": 3.19}}, "work_of_separation_J_m2": 0.43, "work_of_parting_one_layer_within_the_wire_J_m2": 3.85, "doubts": ["Some of these results are doubtful; see the notes after them."], "found_by": "learned potentials' searches over translations and the number of the wire's formula units, with the lowest forms relaxed in r²SCAN+rVV10. The orientation and termination were chosen, and the interface was kept sharp.", "notes_on_the_results": {"doubts": ["It has an electronic state 0.74 eV a cell below the one in which it was relaxed."]}}, "doubts": ["Some of these results are doubtful; see the notes after them."], "in_the_perfect_crystal": [{"defect": "the Si vacancy", "searched": {"PET-MAD": {"starts": 277, "forms": 215, "paths": 64}, "r²SCAN+rVV10": {"forms": 8, "paths": 1}}, "forms": [{"form": "A", "emptiest_Si_site_before_it_was_emptied": {"neighbours_A": {"Co": [2.29, 2.31, 2.31, 2.31, 2.4, 2.4, 2.4], "Si": [2.71, 2.71, 2.71, 2.71, 2.71, 2.71]}, "next_atom_beyond_those_A": 3.58, "Voronoi_volume_A3": 10.5}, "nearest_atom_to_that_site_now_A": 2.31, "over_the_lowest_form_eV": {"r²SCAN+rVV10": 0.0}}, {"form": "B", "antisites": ["Co on Si, 2.3 Å from the empty site"], "element_of_the_empty_site": "Co", "emptiest_Co_site_before_it_was_emptied": {"neighbours_A": {"Si": [2.29, 2.31, 2.31, 2.31, 2.4, 2.4, 2.4], "Co": [2.69, 2.69, 2.69, 2.69, 2.69, 2.69]}, "next_atom_beyond_those_A": 3.58, "Voronoi_volume_A3": 10.4}, "nearest_atom_to_that_site_now_A": 2.09, "over_the_lowest_form_eV": {"r²SCAN+rVV10": 0.55}}, {"form": "C", "antisites": ["Co on Si, 2.4 Å from the empty site"], "element_of_the_empty_site": "Co", "emptiest_Co_site_before_it_was_emptied": {"neighbours_A": {"Si": [2.29, 2.31, 2.31, 2.31, 2.4, 2.4, 2.4], "Co": [2.69, 2.69, 2.69, 2.69, 2.69, 2.69]}, "next_atom_beyond_those_A": 3.58, "Voronoi_volume_A3": 10.4}, "nearest_atom_to_that_site_now_A": 2.11, "over_the_lowest_form_eV": {"r²SCAN+rVV10": 0.58}}, {"form": "D", "antisites": ["Co on Si, 3.6 Å from the empty site"], "element_of_the_empty_site": "Co", "emptiest_Co_site_before_it_was_emptied": {"neighbours_A": {"Si": [2.29, 2.31, 2.31, 2.31, 2.4, 2.4, 2.4], "Co": [2.69, 2.69, 2.69, 2.69, 2.69, 2.69]}, "next_atom_beyond_those_A": 3.58, "Voronoi_volume_A3": 10.4}, "nearest_atom_to_that_site_now_A": 2.19, "over_the_lowest_form_eV": {"r²SCAN+rVV10": 0.71}}, {"form": "E", "antisites": ["Co on Si, 4.2 Å from the empty site"], "element_of_the_empty_site": "Co", "emptiest_Co_site_before_it_was_emptied": {"neighbours_A": {"Si": [2.29, 2.31, 2.31, 2.31, 2.4, 2.4, 2.4], "Co": [2.69, 2.69, 2.69, 2.69, 2.69, 2.69]}, "next_atom_beyond_those_A": 3.58, "Voronoi_volume_A3": 10.4}, "nearest_atom_to_that_site_now_A": 2.18, "over_the_lowest_form_eV": {"r²SCAN+rVV10": 0.74}}, {"form": "F", "antisites": ["Co on Si, 4.5 Å from the empty site"], "element_of_the_empty_site": "Co", "emptiest_Co_site_before_it_was_emptied": {"neighbours_A": {"Si": [2.29, 2.31, 2.31, 2.31, 2.4, 2.4, 2.4], "Co": [2.69, 2.69, 2.69, 2.69, 2.69, 2.69]}, "next_atom_beyond_those_A": 3.58, "Voronoi_volume_A3": 10.4}, "nearest_atom_to_that_site_now_A": 2.19, "over_the_lowest_form_eV": {"r²SCAN+rVV10": 0.76}}, {"form": "G", "antisites": ["Co on Si, 4.1 Å from the empty site"], "element_of_the_empty_site": "Co", "emptiest_Co_site_before_it_was_emptied": {"neighbours_A": {"Si": [2.29, 2.31, 2.31, 2.31, 2.4, 2.4, 2.4], "Co": [2.69, 2.69, 2.69, 2.69, 2.69, 2.69]}, "next_atom_beyond_those_A": 3.58, "Voronoi_volume_A3": 10.4}, "nearest_atom_to_that_site_now_A": 2.23, "over_the_lowest_form_eV": {"r²SCAN+rVV10": 0.81}}], "main_hops": [{"hop": 1, "between_forms": ["A", "A"], "atoms_that_move_A": [["Si", 2.5]], "Si_at_the_top": {"neighbours_A": {"Co": [2.09, 2.17, 2.21, 2.4, 2.45], "Si": [2.27]}, "next_atom_beyond_those_A": 2.88, "Voronoi_volume_A3": 12.7, "Bader_charge_e": 0.71, "moment_muB": 0.0}, "top_over_its_two_ends_eV": {"r²SCAN+rVV10": [1.11, 1.11]}, "top_over_the_lowest_form_eV": {"r²SCAN+rVV10": 1.11}}], "lowest_route_in_any_direction": {"hops_in_a_repeat": 2, "repeat_A": 4.37, "highest_hop": 1, "migration_barrier_eV": {"r²SCAN+rVV10": 1.11, "rev-vdW-DF2": 0.88, "RPBE+D4": 1.17}}}], "at_the_interface": [{"defect": "the Si vacancy", "searched": {"PET-MAD": {"starts": 794, "forms": 266, "paths": 372}, "r²SCAN+rVV10": {"forms": 19, "paths": 10, "further_tops_looked_at": 15}}, "forms": [{"form": "A", "antisites": ["Co on Si, 2.3 Å from the empty site"], "element_of_the_empty_site": "Co", "emptiest_Co_site_before_it_was_emptied": {"height_A": -1.6, "neighbours_A": {"Si": [2.26, 2.27, 2.28, 2.33, 2.34], "Co": [2.59, 2.66, 2.72]}, "next_atom_beyond_those_A": 3.31, "Voronoi_volume_A3": 14.3}, "nearest_atom_to_that_site_now_A": 1.72, "over_the_lowest_form_eV": {"r²SCAN+rVV10": 0.0}}, {"form": "B", "emptiest_Si_site_before_it_was_emptied": {"height_A": -1.6, "neighbours_A": {"Co": [2.3, 2.3, 2.33, 2.34, 2.36], "Si": [2.59, 2.59, 2.71]}, "next_atom_beyond_those_A": 3.34, "Voronoi_volume_A3": 14.7}, "nearest_atom_to_that_site_now_A": 2.28, "over_the_lowest_form_eV": {"r²SCAN+rVV10": 0.04}}, {"form": "C", "antisites": ["Co on Si, 2.3 Å from the empty site"], "element_of_the_empty_site": "Co", "emptiest_Co_site_before_it_was_emptied": {"height_A": -1.6, "neighbours_A": {"Si": [2.26, 2.27, 2.28, 2.33, 2.34], "Co": [2.59, 2.66, 2.72]}, "next_atom_beyond_those_A": 3.24, "Voronoi_volume_A3": 14.3}, "nearest_atom_to_that_site_now_A": 1.72, "over_the_lowest_form_eV": {"r²SCAN+rVV10": 0.06}}, {"form": "D", "emptiest_Si_site_before_it_was_emptied": {"height_A": -1.6, "neighbours_A": {"Co": [2.3, 2.31, 2.33, 2.34, 2.36], "Si": [2.58, 2.59, 2.72]}, "next_atom_beyond_those_A": 3.31, "Voronoi_volume_A3": 14.7}, "nearest_atom_to_that_site_now_A": 2.29, "over_the_lowest_form_eV": {"r²SCAN+rVV10": 0.08}}, {"form": "E", "antisites": ["Co on Si, 2.3 Å from the empty site"], "element_of_the_empty_site": "Co", "emptiest_Co_site_before_it_was_emptied": {"height_A": -1.59, "neighbours_A": {"Si": [2.26, 2.27, 2.29, 2.33, 2.34], "Co": [2.61, 2.67, 2.72]}, "next_atom_beyond_those_A": 3.15, "Voronoi_volume_A3": 14.2}, "nearest_atom_to_that_site_now_A": 1.73, "over_the_lowest_form_eV": {"r²SCAN+rVV10": 0.1}}, {"form": "F", "emptiest_Si_site_before_it_was_emptied": {"height_A": -1.6, "neighbours_A": {"Co": [2.3, 2.31, 2.32, 2.34, 2.36], "Si": [2.6, 2.6, 2.7]}, "next_atom_beyond_those_A": 3.19, "Voronoi_volume_A3": 14.6}, "nearest_atom_to_that_site_now_A": 2.28, "over_the_lowest_form_eV": {"r²SCAN+rVV10": 0.13}}, {"form": "G", "emptiest_Si_site_before_it_was_emptied": {"height_A": -4.51, "neighbours_A": {"Co": [2.29, 2.29, 2.3, 2.32, 2.39, 2.4, 2.41], "Si": [2.68, 2.71, 2.72, 2.72, 2.72, 2.81]}, "next_atom_beyond_those_A": 3.45, "Voronoi_volume_A3": 10.5}, "nearest_atom_to_that_site_now_A": 2.26, "over_the_lowest_form_eV": {"r²SCAN+rVV10": 0.14}}, {"form": "H", "emptiest_Si_site_before_it_was_emptied": {"height_A": -4.51, "neighbours_A": {"Co": [2.28, 2.29, 2.3, 2.32, 2.39, 2.4, 2.41], "Si": [2.68, 2.71, 2.72, 2.72, 2.72, 2.82]}, "next_atom_beyond_those_A": 3.45, "Voronoi_volume_A3": 10.5}, "nearest_atom_to_that_site_now_A": 2.26, "over_the_lowest_form_eV": {"r²SCAN+rVV10": 0.22}}, {"form": "I", "emptiest_Si_site_before_it_was_emptied": {"height_A": -2.19, "neighbours_A": {"Co": [2.26, 2.27, 2.32, 2.38, 2.39, 2.54], "Si": [2.59, 2.72, 2.78, 2.79, 2.81]}, "next_atom_beyond_those_A": 3.65, "Voronoi_volume_A3": 13.3}, "nearest_atom_to_that_site_now_A": 2.27, "over_the_lowest_form_eV": {"r²SCAN+rVV10": 0.22}}, {"form": "J", "emptiest_Si_site_before_it_was_emptied": {"height_A": -2.18, "neighbours_A": {"Co": [2.26, 2.27, 2.32, 2.38, 2.39, 2.55], "Si": [2.6, 2.7, 2.79, 2.79, 2.81]}, "next_atom_beyond_those_A": 3.66, "Voronoi_volume_A3": 13.3}, "nearest_atom_to_that_site_now_A": 2.26, "over_the_lowest_form_eV": {"r²SCAN+rVV10": 0.22}}, {"form": "K", "emptiest_Si_site_before_it_was_emptied": {"height_A": -3.7, "neighbours_A": {"Co": [2.28, 2.29, 2.3, 2.31, 2.32, 2.4, 2.4], "Si": [2.59, 2.68, 2.72, 2.72, 2.79, 2.79]}, "next_atom_beyond_those_A": 3.55, "Voronoi_volume_A3": 10.4}, "nearest_atom_to_that_site_now_A": 2.31, "over_the_lowest_form_eV": {"r²SCAN+rVV10": 0.3}}, {"form": "L", "emptiest_Si_site_before_it_was_emptied": {"height_A": -3.7, "neighbours_A": {"Co": [2.28, 2.29, 2.3, 2.32, 2.32, 2.4, 2.4], "Si": [2.6, 2.69, 2.71, 2.72, 2.78, 2.79]}, "next_atom_beyond_those_A": 3.54, "Voronoi_volume_A3": 10.4}, "nearest_atom_to_that_site_now_A": 2.31, "over_the_lowest_form_eV": {"r²SCAN+rVV10": 0.31}}, {"form": "M", "emptiest_Si_site_before_it_was_emptied": {"height_A": -3.7, "neighbours_A": {"Co": [2.28, 2.29, 2.31, 2.31, 2.32, 2.4, 2.4], "Si": [2.59, 2.68, 2.72, 2.72, 2.79, 2.8]}, "next_atom_beyond_those_A": 3.55, "Voronoi_volume_A3": 10.4}, "nearest_atom_to_that_site_now_A": 2.31, "over_the_lowest_form_eV": {"r²SCAN+rVV10": 0.32}}], "main_hops": [{"hop": 1, "between_forms": ["H", "M"], "atoms_that_move_A": [["Si", 2.47]], "Si_at_the_top": {"height_A": -3.7, "neighbours_A": {"Co": [2.15, 2.16, 2.21, 2.25, 2.51, 2.59], "Si": [2.41]}, "next_atom_beyond_those_A": 3.04, "Voronoi_volume_A3": 12.3, "Bader_charge_e": 0.71, "moment_muB": 0.01}, "top_over_its_two_ends_eV": {"r²SCAN+rVV10": [0.57, 0.47]}, "top_over_the_lowest_form_eV": {"r²SCAN+rVV10": 0.79}}, {"hop": 2, "between_forms": ["G", "K"], "atoms_that_move_A": [["Si", 2.48]], "Si_at_the_top": {"height_A": -3.7, "neighbours_A": {"Co": [2.16, 2.17, 2.21, 2.25, 2.5, 2.59], "Si": [2.41]}, "next_atom_beyond_those_A": 3.05, "Voronoi_volume_A3": 12.3, "Bader_charge_e": 0.71, "moment_muB": -0.04}, "top_over_its_two_ends_eV": {"r²SCAN+rVV10": [0.66, 0.51]}, "top_over_the_lowest_form_eV": {"r²SCAN+rVV10": 0.81}}, {"hop": 3, "between_forms": ["I", "B"], "atoms_that_move_A": [["Si", 2.55]], "Si_at_the_top": {"height_A": -1.93, "neighbours_A": {"Co": [2.09, 2.14]}, "next_atom_beyond_those_A": 2.43, "Voronoi_volume_A3": 17.7, "Bader_charge_e": 0.64, "moment_muB": -0.01}, "top_over_its_two_ends_eV": {"r²SCAN+rVV10": [0.6, 0.79]}, "top_over_the_lowest_form_eV": {"r²SCAN+rVV10": 0.83}}, {"hop": 4, "between_forms": ["J", "F"], "atoms_that_move_A": [["Si", 2.55]], "Si_at_the_top": {"height_A": -1.94, "neighbours_A": {"Co": [2.09, 2.13]}, "next_atom_beyond_those_A": 2.42, "Voronoi_volume_A3": 17.6, "Bader_charge_e": 0.65, "moment_muB": -0.01}, "top_over_its_two_ends_eV": {"r²SCAN+rVV10": [0.66, 0.75]}, "top_over_the_lowest_form_eV": {"r²SCAN+rVV10": 0.88}}, {"hop": 5, "between_forms": ["J", "K"], "atoms_that_move_A": [["Si", 2.62]], "Si_at_the_top": {"height_A": -3.01, "neighbours_A": {"Co": [2.16, 2.21, 2.28, 2.29, 2.49], "Si": [2.34]}, "next_atom_beyond_those_A": 2.75, "Voronoi_volume_A3": 13.3, "Bader_charge_e": 0.59, "moment_muB": -0.03}, "top_over_its_two_ends_eV": {"r²SCAN+rVV10": [0.87, 0.8]}, "top_over_the_lowest_form_eV": {"r²SCAN+rVV10": 1.1}}, {"hop": 6, "between_forms": ["L", "I"], "atoms_that_move_A": [["Si", 2.62]], "Si_at_the_top": {"height_A": -3.02, "neighbours_A": {"Co": [2.15, 2.21, 2.27, 2.3, 2.49], "Si": [2.34]}, "next_atom_beyond_those_A": 2.79, "Voronoi_volume_A3": 13.3, "Bader_charge_e": 0.6, "moment_muB": -0.03}, "top_over_its_two_ends_eV": {"r²SCAN+rVV10": [0.8, 0.89]}, "top_over_the_lowest_form_eV": {"r²SCAN+rVV10": 1.11}}, {"hop": 7, "between_forms": ["K", "H"], "atoms_that_move_A": [["Si", 2.53]], "Si_at_the_top": {"height_A": -4.39, "neighbours_A": {"Co": [2.1, 2.16, 2.2, 2.44, 2.44], "Si": [2.3]}, "next_atom_beyond_those_A": 2.86, "Voronoi_volume_A3": 12.6, "Bader_charge_e": 0.77, "moment_muB": -0.03}, "top_over_its_two_ends_eV": {"r²SCAN+rVV10": [0.94, 1.02]}, "top_over_the_lowest_form_eV": {"r²SCAN+rVV10": 1.24}}, {"hop": 8, "between_forms": ["G", "M"], "atoms_that_move_A": [["Si", 2.53]], "Si_at_the_top": {"height_A": -4.39, "neighbours_A": {"Co": [2.1, 2.16, 2.2, 2.44, 2.44], "Si": [2.3]}, "next_atom_beyond_those_A": 2.86, "Voronoi_volume_A3": 12.6, "Bader_charge_e": 0.78, "moment_muB": -0.02}, "top_over_its_two_ends_eV": {"r²SCAN+rVV10": [1.1, 0.92]}, "top_over_the_lowest_form_eV": {"r²SCAN+rVV10": 1.25}}], "lowest_route_along_[100]": {"hops_in_a_repeat": 6, "repeat_A": {"[100]": 8.75, "[010]": 0.0}, "highest_hop": 6, "migration_barrier_eV": {"r²SCAN+rVV10": 1.11, "rev-vdW-DF2": 0.93, "RPBE+D4": 1.14}}, "lowest_route_along_[010]": {"hops_in_a_repeat": 4, "repeat_A": {"[100]": 0.0, "[010]": 8.75}, "highest_hop": 8, "migration_barrier_eV": {"r²SCAN+rVV10": 1.25, "rev-vdW-DF2": 1.14, "RPBE+D4": 1.69}}}], "result": {"in the perfect crystal": {"migration_barrier_eV": {"r²SCAN+rVV10": 1.11, "rev-vdW-DF2": 0.88, "RPBE+D4": 1.17}}, "along [100]": {"migration_barrier_eV": {"r²SCAN+rVV10": 1.11, "rev-vdW-DF2": 0.93, "RPBE+D4": 1.14}}, "along [010]": {"migration_barrier_eV": {"r²SCAN+rVV10": 1.25, "rev-vdW-DF2": 1.14, "RPBE+D4": 1.69}}, "segregation_energy_eV_negative_if_bound": {"r²SCAN+rVV10": -0.26, "rev-vdW-DF2": -0.31, "RPBE+D4": -0.78}, "easiest_top_over_the_lowest_state_in_the_perfect_crystal_eV": {"r²SCAN+rVV10": 0.85, "rev-vdW-DF2": 0.63, "RPBE+D4": 0.37}, "easiest_direction_less_the_perfect_crystal_eV": {"r²SCAN+rVV10": 0.0, "rev-vdW-DF2": 0.05, "RPBE+D4": -0.02}, "agreement": "In r²SCAN+rVV10, rev-vdW-DF2 and RPBE+D4 the difference is within 0.05 eV of zero.", "with_the_segregation_energy_counted": {"about": "That difference plus the segregation energy is the change in the activation energy of the flux that this defect carries, while it's dilute and in equilibrium with the perfect crystal. A strongly bound one soon fills its sites, and then gains less. Another defect may carry more.", "easiest_direction_less_the_perfect_crystal_eV": {"r²SCAN+rVV10": -0.26, "rev-vdW-DF2": -0.25, "RPBE+D4": -0.8}, "agreement": "The methods agree on the sign. In r²SCAN+rVV10, rev-vdW-DF2 and RPBE+D4 that flux has a lower activation energy along the interface. They span 0.55 eV, or 69% of the largest."}, "log10_rates": {"about": "The common logarithm of (kT/h) exp(−E/kT), per second, with that migration barrier as E. The prefactor is assumed, and entropies and correlation are left out, so it may be off by a few powers of ten. It's for a defect that is already there.", "at_100_C": {"easiest direction": {"r²SCAN+rVV10": -2.1, "rev-vdW-DF2": 0.3, "RPBE+D4": -2.5, "spread": 2.8}, "perfect crystal": {"r²SCAN+rVV10": -2.1, "rev-vdW-DF2": 1.0, "RPBE+D4": -2.9, "spread": 3.9}}, "at_400_C": {"easiest direction": {"r²SCAN+rVV10": 4.8, "rev-vdW-DF2": 6.2, "RPBE+D4": 4.6, "spread": 1.6}, "perfect crystal": {"r²SCAN+rVV10": 4.8, "rev-vdW-DF2": 6.6, "RPBE+D4": 4.4, "spread": 2.2}}}}, "structures": {"of": "the Si vacancy, at the interface, relaxed in r²SCAN+rVV10", "cell_A": [[8.7486, 0.0, 0.0], [0.0, 8.7486, 0.0], [1.9064, 1.4703, 21.3063]], "interface_at_z_A": 10.65, "symbols": "Co Co Co Co Co Co Co Co C C C C C C C C C C C C C C C C C C C C C C C C C C C C C C Si Si Si Si Si Si Si Si Co Co Co Co Co Co Co Co Co Co Co Co Co Co Co Co Co Co Co Co Co Co Co Co Co Co Co Co Co Co Co Co Co Co Co Co Co Co Co Co C C C C C C C C C C C C C C C C C C C C C C C C C C C C C C Si Si Si Si Si Si Si Si Si Si Si Si Si Si Si Si Si Si Si Si Si Si Si Si Si Si Si Si Si Si Si Si Si Si Si Si Si Si Si", "lowest_form_A": [[3.53, 2.92, 18.77], [3.52, 7.29, 18.76], [7.9, 2.9, 18.75], [7.9, 7.28, 18.75], [4.87, 9.44, 19.57], [4.88, 5.07, 19.57], [9.25, 9.44, 19.57], [9.25, 5.07, 19.57], [1.84, 2.95, 15.55], [2.82, 3.93, 15.56], [2.43, 5.28, 15.56], [3.41, 6.26, 15.57], [3.01, 7.62, 15.57], [3.99, 8.6, 15.55], [3.59, 1.2, 15.54], [4.57, 2.18, 15.56], [4.18, 3.54, 15.57], [5.16, 4.51, 15.56], [4.76, 5.87, 15.55], [5.74, 6.85, 15.56], [5.34, 8.2, 15.56], [6.32, 9.18, 15.57], [5.92, 1.79, 15.56], [6.9, 2.76, 15.58], [6.51, 4.12, 15.56], [7.49, 5.1, 15.55], [7.09, 6.45, 15.57], [8.07, 7.43, 15.6], [7.68, 8.79, 15.59], [8.65, 9.76, 15.58], [8.26, 2.37, 15.58], [9.24, 3.35, 15.56], [8.84, 4.7, 15.56], [9.82, 5.68, 15.57], [9.43, 7.03, 15.6], [1.66, 8.01, 15.58], [10.01, 9.37, 15.57], [2.24, 1.6, 15.54], [2.72, 9.49, 18.76], [2.71, 5.11, 18.76], [7.09, 9.47, 18.76], [7.09, 5.1, 18.76], [5.71, 2.85, 19.35], [5.71, 7.23, 19.33], [10.09, 2.85, 19.35], [10.08, 7.22, 19.34], [2.64, 8.54, 20.86], [2.64, 4.16, 20.86], [7.02, 8.53, 20.86], [7.02, 4.16, 20.86], [3.86, 0.49, 0.42], [3.86, 4.86, 0.42], [8.23, 0.49, 0.42], [8.23, 4.86, 0.42], [1.66, 1.4, 1.71], [1.66, 5.78, 1.71], [6.03, 1.4, 1.71], [6.03, 5.77, 1.71], [2.92, 7.98, 2.61], [2.93, 3.6, 2.61], [7.3, 7.96, 2.61], [7.31, 3.58, 2.63], [0.74, 7.06, 3.89], [0.75, 2.67, 3.89], [5.11, 7.04, 3.88], [5.12, 2.67, 3.89], [3.85, 0.5, 4.79], [3.85, 4.88, 4.8], [8.19, 0.49, 4.8], [8.23, 4.86, 4.79], [1.71, 1.45, 6.08], [1.65, 5.81, 6.08], [6.04, 1.4, 6.09], [6.02, 5.76, 6.07], [2.92, 7.97, 6.94], [2.94, 3.63, 6.95], [7.25, 7.84, 6.89], [7.31, 3.59, 6.93], [0.76, 7.14, 8.27], [0.9, 2.83, 8.31], [5.18, 7.1, 8.25], [5.19, 2.7, 8.26], [3.82, 9.26, 9.03], [3.84, 4.89, 9.06], [8.21, 1.12, 7.46], [8.22, 4.85, 9.01], [1.72, 2.84, 12.24], [3.08, 2.44, 12.24], [2.3, 5.17, 12.24], [3.66, 4.77, 12.22], [2.89, 7.5, 12.26], [4.24, 7.1, 12.26], [3.47, 1.08, 12.23], [4.83, 9.44, 12.23], [4.06, 3.42, 12.23], [5.41, 3.02, 12.24], [4.64, 5.75, 12.25], [5.99, 5.35, 12.26], [5.22, 8.08, 12.25], [6.57, 7.69, 12.25], [5.8, 1.67, 12.23], [7.16, 1.27, 12.24], [6.39, 4.0, 12.26], [7.74, 3.6, 12.26], [6.97, 6.33, 12.27], [8.32, 5.94, 12.27], [7.55, 8.67, 12.24], [8.91, 8.27, 12.25], [8.14, 2.25, 12.25], [9.49, 1.86, 12.24], [8.72, 4.58, 12.25], [1.32, 4.19, 12.24], [9.3, 6.92, 12.26], [1.91, 6.52, 12.26], [1.14, 9.25, 12.24], [2.49, 8.85, 12.25], [3.52, 2.02, 20.87], [3.52, 6.4, 20.86], [7.9, 2.02, 20.86], [7.9, 6.39, 20.86], [2.98, 7.09, 0.37], [2.98, 2.72, 0.37], [7.35, 7.09, 0.37], [7.35, 2.72, 0.37], [0.79, 7.92, 1.76], [0.79, 3.55, 1.76], [5.16, 7.92, 1.75], [5.17, 3.54, 1.76], [3.8, 1.36, 2.56], [3.79, 5.73, 2.56], [8.17, 1.35, 2.57], [8.18, 5.72, 2.56], [1.6, 0.54, 3.96], [1.62, 4.92, 3.95], [5.99, 0.54, 3.95], [5.99, 4.9, 3.94], [2.96, 7.11, 4.75], [2.98, 2.75, 4.75], [7.35, 7.08, 4.73], [7.4, 2.69, 4.8], [0.74, 8.02, 6.18], [0.77, 3.51, 6.16], [5.14, 7.92, 6.11], [5.17, 3.55, 6.13], [3.82, 1.38, 6.94], [3.8, 5.76, 6.95], [8.2, 5.73, 6.91], [1.59, 9.37, 8.36], [1.66, 5.0, 8.47], [6.06, 9.31, 8.3], [6.0, 4.89, 8.44], [3.0, 7.08, 9.06], [3.05, 2.7, 9.07], [7.34, 6.91, 8.98], [7.45, 2.66, 8.96]], "top_of_the_easiest_route_A": [[3.53, 2.92, 18.77], [3.52, 7.29, 18.76], [7.9, 2.9, 18.75], [7.9, 7.28, 18.75], [4.87, 9.44, 19.57], [4.88, 5.07, 19.57], [9.25, 9.44, 19.57], [9.25, 5.07, 19.57], [1.84, 2.95, 15.55], [2.82, 3.93, 15.56], [2.43, 5.28, 15.56], [3.41, 6.26, 15.57], [3.01, 7.62, 15.57], [3.99, 8.6, 15.55], [3.59, 1.2, 15.54], [4.57, 2.18, 15.56], [4.18, 3.54, 15.57], [5.16, 4.51, 15.56], [4.76, 5.87, 15.55], [5.74, 6.85, 15.56], [5.34, 8.2, 15.56], [6.32, 9.18, 15.57], [5.92, 1.79, 15.56], [6.9, 2.76, 15.58], [6.51, 4.12, 15.56], [7.49, 5.1, 15.55], [7.09, 6.45, 15.57], [8.07, 7.43, 15.6], [7.68, 8.79, 15.59], [8.65, 9.76, 15.58], [8.26, 2.37, 15.58], [9.24, 3.35, 15.56], [8.84, 4.7, 15.56], [9.82, 5.68, 15.57], [9.43, 7.03, 15.6], [1.66, 8.01, 15.58], [10.01, 9.37, 15.57], [2.24, 1.6, 15.54], [2.72, 9.49, 18.76], [2.71, 5.11, 18.76], [7.09, 9.47, 18.76], [7.09, 5.1, 18.76], [5.71, 2.85, 19.35], [5.71, 7.23, 19.33], [10.09, 2.85, 19.35], [10.08, 7.22, 19.34], [2.64, 8.54, 20.86], [2.64, 4.16, 20.86], [7.01, 8.53, 20.86], [7.01, 4.16, 20.86], [3.85, 0.49, 0.43], [3.85, 4.86, 0.43], [8.23, 0.49, 0.42], [8.23, 4.87, 0.42], [1.66, 1.41, 1.72], [1.65, 5.78, 1.71], [6.03, 1.41, 1.71], [6.03, 5.78, 1.71], [2.92, 7.97, 2.62], [2.92, 3.59, 2.64], [7.3, 7.97, 2.62], [7.3, 3.6, 2.61], [0.74, 7.06, 3.9], [0.74, 2.68, 3.9], [5.11, 7.05, 3.88], [5.1, 2.68, 3.9], [3.84, 0.51, 4.82], [3.84, 4.89, 4.81], [8.22, 0.51, 4.8], [8.22, 4.89, 4.8], [1.63, 1.42, 6.13], [1.66, 5.81, 6.07], [6.07, 1.42, 6.05], [6.04, 5.78, 6.07], [2.93, 8.01, 7.03], [2.88, 3.67, 6.97], [7.28, 7.98, 6.93], [7.28, 3.62, 6.94], [0.75, 7.06, 8.24], [0.76, 2.72, 8.23], [5.1, 7.11, 8.21], [5.15, 2.78, 8.25], [3.51, 9.14, 9.46], [3.8, 4.84, 9.06], [8.15, 9.24, 9.03], [8.16, 4.85, 9.03], [1.72, 2.84, 12.2], [3.07, 2.44, 12.16], [2.3, 5.17, 12.22], [3.66, 4.77, 12.2], [2.89, 7.5, 12.22], [4.24, 7.1, 12.24], [3.47, 1.08, 12.11], [4.83, 9.44, 12.14], [4.05, 3.42, 12.19], [5.41, 3.02, 12.21], [4.64, 5.75, 12.24], [5.99, 5.35, 12.26], [5.22, 8.08, 12.21], [6.57, 7.69, 12.24], [5.8, 1.67, 12.19], [7.16, 1.27, 12.23], [6.38, 4.0, 12.25], [7.74, 3.6, 12.24], [6.97, 6.33, 12.26], [8.32, 5.94, 12.25], [7.55, 8.67, 12.22], [8.91, 8.27, 12.23], [8.14, 2.25, 12.25], [9.49, 1.86, 12.21], [8.72, 4.58, 12.23], [1.32, 4.19, 12.22], [9.3, 6.92, 12.24], [1.91, 6.52, 12.24], [1.14, 9.25, 12.2], [2.49, 8.85, 12.16], [3.52, 2.02, 20.87], [3.52, 6.4, 20.86], [7.9, 2.02, 20.86], [7.9, 6.39, 20.86], [2.97, 7.1, 0.37], [2.98, 2.72, 0.38], [7.35, 7.09, 0.37], [7.35, 2.72, 0.37], [0.79, 7.93, 1.76], [0.79, 3.55, 1.76], [5.16, 7.92, 1.75], [5.16, 3.55, 1.76], [3.79, 1.36, 2.58], [3.79, 5.73, 2.57], [8.17, 1.36, 2.57], [8.17, 5.74, 2.56], [1.62, 0.56, 3.98], [1.62, 4.92, 3.95], [5.97, 0.55, 3.94], [5.98, 4.91, 3.94], [2.97, 7.14, 4.78], [2.99, 2.71, 4.83], [7.36, 7.11, 4.75], [7.35, 2.75, 4.75], [0.8, 7.96, 6.16], [0.78, 3.56, 6.13], [5.2, 7.88, 6.04], [5.11, 3.52, 6.15], [3.8, 5.76, 6.96], [8.13, 1.36, 6.97], [8.18, 5.75, 6.94], [1.54, 9.31, 8.44], [1.6, 4.92, 8.49], [4.6, 9.48, 7.63], [5.98, 4.96, 8.46], [2.94, 6.96, 9.09], [3.0, 2.61, 8.94], [7.31, 7.04, 9.0], [7.33, 2.66, 9.02]]}, "notes_on_the_results": {"doubts": ["For the Si vacancy, at the interface: in r²SCAN+rVV10, the cell without the defect is magnetic, which may be an artefact.", "For the Si vacancy, at the interface: it probably lies lower just beyond the searched zone, so it may not stay at the interface.", "For the Si vacancy, at the interface: the final single point at its lowest form is magnetic, which lowers it by 1.06 eV in r²SCAN+rVV10, and it wasn't relaxed in that state.", "For the Si vacancy, at the interface: in RPBE+D4, the program warns that its dispersion energy at its highest point along [100] may not compare with other structures'.", "For the Si vacancy, at the interface: the final single point at its highest point along [100] is magnetic, which lowers it by 0.89 eV in r²SCAN+rVV10, and it wasn't relaxed in that state.", "For the Si vacancy, at the interface: in RPBE+D4, the program warns that its dispersion energy at its highest point along [010] may not compare with other structures'.", "For the Si vacancy, at the interface: the final single point at its highest point along [010] is magnetic, which lowers it by 0.99 eV in r²SCAN+rVV10, and it wasn't relaxed in that state.", "For the Si vacancy, in the perfect crystal: the final single point at its lowest form is magnetic, which lowers it by 0.18 eV in r²SCAN+rVV10, and it wasn't relaxed in that state.", "For the Si vacancy, in the perfect crystal: the final single point at its highest point in any direction is magnetic, which lowers it by 0.15 eV in r²SCAN+rVV10, and it wasn't relaxed in that state.", "r²SCAN gives CoSi moments here that are probably that functional's error, and which have moved its values at such interfaces by up to about 30%. So the other methods are the better guide."]}, "run_times": ["r²SCAN+rVV10 stresses of the perfect crystal, for its lattice, in the DFT code (8 atoms): 21 s on 16 vCPUs (AMD EPYC).", "search for forms and paths on the learned potential PET-MAD (155 atoms): 6,620 s on 16 vCPUs (Intel Xeon).", "r²SCAN+rVV10 relaxations of forms, paths and saddles in the DFT code, 40 runs (127 to 155 atoms): 121 to 2,977 s each on 8 vCPUs (AMD EPYC, Intel Xeon).", "search for forms and paths on the learned potential PET-MAD, 9 runs (127 to 155 atoms): 2 to 1,111 s each on 8 vCPUs (AMD EPYC, Intel Xeon).", "r²SCAN+rVV10 single point, with a search for lower electronic states, in the DFT code, 21 runs (155 atoms): 1,588 to 11,931 s each on 16 vCPUs (AMD EPYC, Intel Xeon, Intel Xeon 6975P-C, Intel Xeon Platinum 8259CL, Intel Xeon Platinum 8488C).", "rev-vdW-DF2 stresses of the perfect crystal, for its lattice, in the DFT code (8 atoms): 12 s on 16 vCPUs (AMD EPYC).", "rev-vdW-DF2 single point, with a search for lower electronic states, in the DFT code, 6 runs (155 atoms): 240 to 1,266 s each on 16 vCPUs (AMD EPYC, Intel Xeon, Intel Xeon 6975P-C).", "RPBE+D4 stresses of the perfect crystal, for its lattice, in the DFT code (8 atoms): 8 s on 16 vCPUs (AMD EPYC).", "RPBE+D4 single point, with a search for lower electronic states, in the DFT code, 6 runs (155 atoms): 362 to 769 s each on 16 vCPUs (Intel Xeon, Intel Xeon 6975P-C).", "r²SCAN+rVV10 single point, with a search for lower electronic states, in the DFT code, 7 runs (127 to 156 atoms): 35 to 148 s each on one H200.", "rev-vdW-DF2 single point, with a search for lower electronic states, in the DFT code, 3 runs (127 to 156 atoms): 20 to 23 s each on one H200.", "RPBE+D4 single point, with a search for lower electronic states, in the DFT code, 2 runs (128 to 156 atoms): 18 to 19 s each on one H200.", "r²SCAN+rVV10 single point, with a search for lower electronic states, in the DFT code, 3 runs (127 atoms): 69 to 79 s each on one H100.", "rev-vdW-DF2 single point, with a search for lower electronic states, in the DFT code (127 atoms): 23 s on one H100.", "RPBE+D4 single point, with a search for lower electronic states, in the DFT code, 2 runs (127 atoms): 20 to 23 s each on one H100."]}